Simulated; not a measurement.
{"formula": "V11Fe", "space_group": "Immm", "property": "magnetic ordering temperature, exchange couplings and magnons", "method": {"name": "r²SCAN linear response, with a classical Monte Carlo", "program": "The DFT code and UppASD 6.0.2"}, "notes": ["The spins are turned slightly, with all the electrons free to relax, and the energy is mapped on E = −Σ J e·e over pairs of unit vectors, so a positive J favours parallel spins.", "The model leaves out anisotropy, which can hold a collinear order against a small gain.", "The Curie–Weiss temperature is much rougher than an ordering temperature, and can have the wrong sign where couplings compete.", "A coupling's neighbours are the number of such pairs that an atom of its first site has, on average.", "An element's sites are numbered as they come in the structure.", "The remaining notes are on the crystal's structure and ground state.", "r²SCAN can give a metal moments that are too large, or that the real one lacks, and can choose the wrong order."], "values": {"curie_temperature_K": null, "mean_field_temperature_K": 369, "curie_weiss_temperature_K": -412, "model_keeps_the_order": false, "magnon_bandwidth_meV": null, "mean_spins_with_what_they_induce_μB": {"V1": 0.56, "V2": 0.87, "V3": 0.38, "V4": 0.81, "V5": 0.44, "Fe": 1.4}, "chief_couplings": [{"pair": "V5–Fe", "distance_Å": 2.53, "neighbours": 1, "spins": "opposed", "J_meV": -20.1}, {"pair": "V2–Fe", "distance_Å": 2.55, "neighbours": 2, "spins": "opposed", "J_meV": -36.2}, {"pair": "V1–V5", "distance_Å": 2.56, "neighbours": 4, "spins": "opposed", "J_meV": -3.3}, {"pair": "V3–V5", "distance_Å": 2.56, "neighbours": 4, "spins": "opposed", "J_meV": -2.0}, {"pair": "V2–V3", "distance_Å": 2.58, "neighbours": 2, "spins": "opposed", "J_meV": -1.0}, {"pair": "V4–V5", "distance_Å": 2.58, "neighbours": 4, "spins": "parallel", "J_meV": -2.6}, {"pair": "V1–V2", "distance_Å": 2.59, "neighbours": 4, "spins": "opposed", "J_meV": -4.5}, {"pair": "V2–V5", "distance_Å": 2.94, "neighbours": 4, "spins": "parallel", "J_meV": -3.1}, {"pair": "V2–V4", "distance_Å": 4.92, "neighbours": 4, "spins": "parallel", "J_meV": 3.5}, {"pair": "V2–V4", "distance_Å": 4.92, "neighbours": 4, "spins": "parallel", "J_meV": 1.2}, {"pair": "Fe–Fe", "distance_Å": 4.19, "neighbours": 2, "spins": "parallel", "J_meV": -14.3}]}, "structure": {"cell": {"a": 4.189, "b": 5.949, "c": 12.594}, "sites": [["V", "2a", 0, 0, 0], ["V", "4h", 0, 0.2441, 0.5], ["V", "4i", 0, 0, 0.3306], ["V", "4j", 0.5, 0, 0.1657], ["V", "8l", 0, 0.253, 0.164], ["Fe", "2d", 0.5, 0, 0.5]], "relaxed_in": "r²SCAN", "starting_structure": "a guess, made by putting other elements into another crystal's structure, and relaxing or resizing it with learned potentials"}, "ground_state": {"method": "r²SCAN", "program": "dft", "energy_above_hull_meV_per_atom": null, "magnetic_order": "ferrimagnetic"}, "notes_on_the_results": {"notes": ["In this calculation it is a metal. The couplings are from the second of two responses, since the first showed spins that the preliminary run lacked.", "All of one atom's couplings add up to: V1 +27.1, V2 +67.4, V3 +11.3, V4 +50.4, V5 +17.3, Fe +226 meV. In such a sum each counts as positive where it favours this order. The model fades them out between 12 and 24 Å, and each sum is of the faded ones, though the chief couplings are given whole. In the model, parallel spins lie 57 meV per spin above this order, with the structure held.", "Cooled in UppASD, the model ends in a spiral or canted state, 0.21 meV per spin below this order. That gain is 0.9% of the cooled state's energy. In that state the V5–V5 pairs at 3.01 Å that are parallel in this order have a mean cosine of +0.47, and the V5–Fe pairs at 4.96 Å that are opposed in this order have a mean cosine of −0.52.", "In a classical Monte Carlo (UppASD) the cooled state orders at 159 K, against 369 K in mean field. Since that state isn't the collinear order that was calculated, only the mean-field figure, which is nearly the same for both, is given as a value. Pairs with the small moments of V1, V2, V3, V4 and V5 carry 97% of the couplings. Such moments change their size as they turn, which the model leaves out, so the temperatures are rough. In a ferrimagnet the Curie–Weiss temperature describes only the susceptibility far above the transition, and says little about the transition itself.", "The response is on a k-mesh of 576 points, with a smearing of 0.1 eV.", "A metal's distant couplings converge slowly. In our test on 142 metals of up to 16 atoms, by the force theorem, a k-mesh 1.5 times as fine, with the couplings faded out by 36 Å, changed the mean-field temperature by a median 1%. It changed those stiffnesses and magnon speeds that we would give as values by a median 3%, and one in ten by over 14%, and it reversed the order's stability against small turns in 9 of the metals.", "The remaining notes are on the crystal's structure and ground state.", "The energy above the hull isn't given, since it didn't pass our checks."]}, "run_times": {"this_property": ["r²SCAN single point (12 atoms, 120 k-points, spin-polarised, light settings): 22 s on 4 vCPUs (AMD EPYC).", "r²SCAN single point with exchange couplings (12 atoms, 576 k-points, spin-polarised): 88 min on 16 vCPUs (AMD EPYC).", "r²SCAN single point with exchange couplings (12 atoms, 576 k-points, spin-polarised): 18 min on 16 vCPUs (Intel Xeon).", "UppASD, classical Heisenberg Monte Carlo temperature scan with the model's ground state (12 spins and 26,844 couplings per cell, supercells of some thousands of spins): 42 min on 4 vCPUs (AMD EPYC).", "Together these used 31 vCPU-hours."]}}